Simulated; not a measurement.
{"film": "amorphous InGaZnO₄", "defect": "one H in an oxygen vacancy", "series": "Single H atoms in oxygen vacancies in amorphous InGaZnO₄, from site to site", "method": "Plane-wave PAW DFT in our DFT code, at the one k-point (¼, ¼, ¼) and at the film's own fixed lattice. r²SCAN found the structures, with the middle of a smooth cutoff at 330 eV in the searches and then at 540 eV. HSE06, DD-PBE0 and HISS are single points at those structures, at 510 eV. DD-PBE0 has 1/ε∞ = 0.276 of exact exchange, by the film's calculated ε∞, and HISS is a double range-separated hybrid. An even number of electrons was relaxed without spin, and then tested for a lower magnetic state in r²SCAN, but in the hybrids only at saddles with a narrow gap. \"HSE06, relaxed\" is no single point, but has each structure converged again in HSE06. At each charge DFT relaxed starting structures about the site, and for a full shell that stayed there a learned potential proposed more. The lowest form at the site was taken, which needn't be the lowest in the cell. Where hops were searched, it then settled, step by step, into any lower minimum that it reaches with its electrons kept, either over less than 0.2 eV or, if that minimum is no hop away, by a way no higher than its lowest hop. Values are for the settled form unless they say otherwise. Only forms with the H on metal were searched, and a hydroxyl beside trapped electrons may lie lower. Further electrons count as the defect's if a metal within 4.2 Å of the H has a good share of them, so their trap may be a new bond beside it. Some starts at −1 moved metals or an O by 1 to 3 Å to make room for one, and how fast such a form arises is unknown. The learned potential followed up only the first round of those starts, and only where that gave a new or lower form. A hop moves an O or H by over 1.5 Å to another site, or changes what an H is bonded to. It keeps any trapped electrons at every minimum and saddle on its way, and in r²SCAN has a barrier back of at least 0.15 eV. Its barrier is r²SCAN's highest saddle over the start, with no zero-point energy or correction for images. Where it has several, those within 0.1 eV of that one were tested too, and some lower ones, as where its prefactor is large. Its rate adds the waiting time over any of them that lengthens the wait by a quarter or more in some method. An untested one may still be the slowest. A rate is along that one way, and counts no time in any minimum but the start. A hop's end may fall further. A single hop may be undone, so these aren't the activation energies of diffusion. Climbing-image nudged elastic bands (NEBs) ran towards the likeliest neighbouring minima. A saddle was sought at each hump, and any that converged was relaxed down both sides, until saddles, or NEBs with no hump, joined the two ends, or a few rounds had run. The lowest hops found are given, with each sort of end in turn. Rates are from harmonic transition-state theory with quantum modes and no thermal expansion, times Skodje and Truhlar's tunnelling factor for a parabolic barrier. A prefactor is one saddle's rate divided by exp(−barrier/kT), so it includes the zero-point energy, which the barrier leaves out. Every method's rate has r²SCAN's prefactor, in which any other mode within 15 cm⁻¹ of zero counts as 15. The modes are the whole cell's, at the lower cutoff. Structures and charges are r²SCAN's. In, Ga and Zn count as bonded to O within 2.65, 2.35 and 2.5 Å, and to H within 2.45, 2.2 and 2.25. A bond to O is broken or made if it passes that by 0.15 Å on both sides. Coordinates are in Å from the O, the vacant site, the H or the middle of two H.", "film's_making": "The film is modelled by 8 cubic, periodic and stoichiometric cells of 168 atoms, with no surface and no hydrogen of their own. A learned potential cooled each from a melt, at 10 K/ps from 1,900 to 700 K, at no pressure. r²SCAN relaxed the cells to zero pressure, though a cube keeps a shear stress of about 1 GPa, and aged them: it put a vacancy (neutral, and +2) or a proton at each O, or a hydride beside each metal atom, relaxed, undid that and relaxed again, and kept any form that was over 0.04 eV lower with no O–O or metal–metal bond. A wider search can still find lower ones. A sputtered or ALD film isn't made so, and its structure may differ.", "known_errors": "At 34 sites r²SCAN's search was repeated with twice the effort and another seed. Of their 50 lowest barriers, 37 stayed within 0.05 eV. The rest moved by a median of 24%, and three several-fold, mostly as the defect began in another form. At the full cutoff and with opposite finite differences, 12 hops' r²SCAN prefactors moved by 0.08 of a decade (root mean square; 20%), but the harmonic approximation itself wasn't tested. Converged again in cells eight times as large, in r²SCAN at the lower cutoff, 61 barriers moved by 0.10 eV (root mean square; 12% of their mean), and most where the defect rearranges the film widely. Nine more had saddles whose filled level lay over r²SCAN's conduction edge or within 0.3 eV of it, and at least four of those ionised. Even with their electrons kept at the defect, the nine fell by 25% on average (17% in HSE06 at those structures), and two by over 75%. At the same structures, 31 r²SCAN barriers differed in VASP by 0.05 eV (root mean square; 6%). Against the RPA at the same structures, 36 barriers of defects with H were on average 12% lower in r²SCAN, and 7 to 8% in HSE06 and DD-PBE0, while HISS's scattered by 12%. For 24 of bare vacancies, the root mean square difference was 5% in HSE06 and DD-PBE0, 10% in r²SCAN and 14% in HISS.", "lab_check": "We found no measured barrier or rate that is known to be this defect's, so these values are unchecked. Models of films' anneals and transistors' drift that were built on like calculations have missed their tests against measurements.", "cell": {"atoms": "In24 Ga24 Zn24 O96", "side_Å": 12.84, "film's_density_g/cm³": 5.84}, "site": "cell 5, site 96 (InGa2Zn), an O that was chosen at random, apart from its cell's others", "charges": [{"charge": "+1", "start": {"vacant_O_site_in_the_perfect_film": {"its_metals_(and_how_many_O_each_has)": "Ga at 1.86 Å (4 O), Ga at 1.90 Å (4 O), Zn at 2.06 Å (5 O), In at 2.29 Å (6 O)", "Bader_charge_e": -1.31, "electron's_potential_energy_over_the_mean_at_O_eV": -0.45}, "hydrogen_is": "H on metal", "hydrogen": [{"nearest_O_Å": 2.435, "its_metals": "Ga at 1.60 Å (3 O), Zn at 2.18 Å (4 O), In at 2.29 Å (5 O)", "Bader_charge_e": -0.46}]}, "search": "36 relaxations at neighbouring places, 27 NEBs and 38 saddles", "hops": [{"hop": "from H on metal to a hydroxyl", "saddles_on_the_way": 1, "H_moves_Å": [2.73], "film's_change": {"furthest_move": "Ga by 0.88 Å", "move_over_0.5_Å": "2 Ga and 2 O", "bonds_broken": "2 Ga–O", "bonds_made": "1 In–O, 1 Ga–O and 2 Zn–O"}, "saddle": {"its_unstable_mode_moves_most": "H", "hydrogen": [{"nearest_O_Å": 1.362, "next_O_Å": 2.5, "between_those_O_Å": 2.76, "nearest_O's_metals": "Ga at 1.93 Å (4 O), Ga at 1.99 Å (4 O), Zn at 2.03 Å (4 O)", "its_metals": "Ga at 1.93 Å (3 O), Ga at 2.15 Å (4 O), Zn at 2.18 Å (4 O)", "Bader_charge_e": -0.03}], "atoms_within_3.5_Å_of_the_moving_H_xyz": "H 0.00 0.00 0.00; O 0.21 -0.98 -0.93; Ga -1.04 -0.12 1.61; Ga 0.47 2.07 0.29; Zn 2.10 -0.45 -0.38; O -2.14 -1.19 0.51; Ga -0.88 -2.46 -0.18; Ga 0.37 -0.30 -2.72; O 2.46 1.17 0.64; O -1.25 2.68 -0.20; O -1.92 1.38 2.22; O 2.23 0.28 -2.34; O -0.35 1.32 -3.09; O 1.41 2.86 -1.14; O -0.75 -0.94 3.22", "imaginary_wavenumber_cm⁻¹": 1314}, "end": {"hydrogen_is": "a hydroxyl", "hydrogen": [{"nearest_O_Å": 0.978, "next_O_Å": 1.85, "between_those_O_Å": 2.72, "nearest_O's_metals": "Ga at 1.98 Å (3 O), Zn at 2.08 Å (4 O)", "Bader_charge_e": 0.59}], "trapped_electrons": {"of_the_highest_filled_level": "Ga with 3 O has 20% (and gains 0.71 e), Ga with 4 O has 13% (and gains 0.42 e)", "closest_of_those_metals": "Ga–Ga at 2.73 Å, against 3.26 in the perfect film"}}, "end_over_the_start_eV": {"r²SCAN": -0.15, "HSE06": -0.23, "DD-PBE0": -0.19, "HISS": 0.05, "HSE06, relaxed": -0.23}, "barrier_eV": {"r²SCAN": 1.35, "HSE06": 1.41, "DD-PBE0": 1.47, "HISS": 1.77, "HSE06, relaxed": 1.41}, "barrier's_range_across_methods": {"eV": 0.43, "percent_of_their_mean": 29}, "zero-point_change_eV": -0.11, "rates": {"100 °C": {"prefactor_THz": 520.0, "log10_of_the_rate_per_second": {"r²SCAN": -3.5, "HSE06": -4.4, "DD-PBE0": -5.1, "HISS": -9.2, "HSE06, relaxed": -4.4}, "range_in_decades": 5.8, "H's_rate_over_D's": 4.6}, "250 °C": {"prefactor_THz": 120.0, "log10_of_the_rate_per_second": {"r²SCAN": 1.1, "HSE06": 0.5, "DD-PBE0": -0.1, "HISS": -3.0, "HSE06, relaxed": 0.4}, "range_in_decades": 4.1, "H's_rate_over_D's": 2.4}, "400 °C": {"prefactor_THz": 68.0, "log10_of_the_rate_per_second": {"r²SCAN": 3.8, "HSE06": 3.3, "DD-PBE0": 2.8, "HISS": 0.6, "HSE06, relaxed": 3.2}, "range_in_decades": 3.2, "H's_rate_over_D's": 1.9}}}, {"hop": "from H on metal to a hydroxyl", "saddles_on_the_way": 1, "H_moves_Å": [2.47], "film's_change": {"furthest_move": "Zn by 0.92 Å", "move_over_0.5_Å": "1 Zn", "bonds_broken": "1 Zn–O"}, "saddle": {"its_unstable_mode_moves_most": "H", "hydrogen": [{"nearest_O_Å": 1.289, "next_O_Å": 2.44, "between_those_O_Å": 2.85, "nearest_O's_metals": "Ga at 1.92 Å (4 O), Ga at 1.99 Å (4 O), Zn at 2.05 Å (4 O)", "Bader_charge_e": 0.12}], "atoms_within_3.5_Å_of_the_moving_H_xyz": "H 0.00 0.00 0.00; O 0.15 -0.67 -1.09; Ga -0.87 0.09 1.58; Zn 2.03 -0.06 -0.52; Ga -1.02 -2.07 -0.31; O -2.25 -0.83 0.43; O -1.09 2.49 -0.50; O 2.33 1.63 0.42; Ga 0.34 0.01 -2.87; Ga 0.61 2.91 0.04; O -1.80 1.62 2.11; O -0.56 -2.97 1.25; O 2.21 0.59 -2.51; O -0.81 -0.68 3.24; In 1.91 1.51 2.48; O 3.09 -1.54 -0.40", "imaginary_wavenumber_cm⁻¹": 1285}, "end": {"hydrogen_is": "a hydroxyl", "hydrogen": [{"nearest_O_Å": 0.983, "next_O_Å": 2.1, "between_those_O_Å": 3.0, "nearest_O's_metals": "Ga at 1.93 Å (4 O), Ga at 2.08 Å (4 O), Zn at 2.22 Å (3 O)", "Bader_charge_e": 0.61}], "trapped_electrons": {"of_the_highest_filled_level": "Ga with 3 O has 19% (and gains 0.71 e), Zn with 3 O has 17% (and gains 0.47 e)", "closest_of_those_metals": "Ga–Zn at 2.53 Å, against 3.53 in the perfect film"}}, "end_over_the_start_eV": {"r²SCAN": 0.36, "HSE06": 0.34, "DD-PBE0": 0.38, "HISS": 0.58, "HSE06, relaxed": 0.34}, "barrier_eV": {"r²SCAN": 1.38, "HSE06": 1.46, "DD-PBE0": 1.51, "HISS": 1.73, "HSE06, relaxed": 1.45}, "barrier's_range_across_methods": {"eV": 0.35, "percent_of_their_mean": 23}, "zero-point_change_eV": -0.08, "rates": {"100 °C": {"prefactor_THz": 770.0, "log10_of_the_rate_per_second": {"r²SCAN": -3.8, "HSE06": -4.8, "DD-PBE0": -5.5, "HISS": -8.5, "HSE06, relaxed": -4.7}, "range_in_decades": 4.8, "H's_rate_over_D's": 4.1}, "250 °C": {"prefactor_THz": 220.0, "log10_of_the_rate_per_second": {"r²SCAN": 1.1, "HSE06": 0.3, "DD-PBE0": -0.2, "HISS": -2.4, "HSE06, relaxed": 0.3}, "range_in_decades": 3.4, "H's_rate_over_D's": 2.3}, "400 °C": {"prefactor_THz": 140.0, "log10_of_the_rate_per_second": {"r²SCAN": 3.8, "HSE06": 3.2, "DD-PBE0": 2.9, "HISS": 1.2, "HSE06, relaxed": 3.3}, "range_in_decades": 2.6, "H's_rate_over_D's": 1.9}}}, {"hop": "from H on metal to a hydroxyl", "saddles_on_the_way": 1, "H_moves_Å": [2.74], "film's_change": {"furthest_move": "Zn by 0.73 Å", "move_over_0.5_Å": "1 Zn and 1 O", "bonds_broken": "1 Ga–O and 1 Zn–O"}, "saddle": {"its_unstable_mode_moves_most": "H", "hydrogen": [{"nearest_O_Å": 1.486, "its_metals": "Ga at 1.82 Å (3 O), Zn at 1.91 Å (3 O)", "Bader_charge_e": -0.06}], "atoms_within_3.5_Å_of_the_moving_H_xyz": "H 0.00 0.00 0.00; O -0.73 -1.29 -0.14; Ga -1.14 1.37 0.39; Zn 1.18 1.05 -1.06; Ga -1.29 -0.46 -1.78; O -1.13 0.80 2.11; O -0.13 0.78 -2.50; O -2.47 0.75 -0.86; In -0.13 -0.77 2.95; O 2.67 0.08 -1.65; O 1.98 1.26 2.25; Zn -0.05 -3.20 -0.63; Zn -2.22 -2.39 0.93; O 0.85 -2.56 -2.17; O 1.77 -1.53 2.56", "imaginary_wavenumber_cm⁻¹": 1222}, "end": {"hydrogen_is": "a hydroxyl", "hydrogen": [{"nearest_O_Å": 0.992, "next_O_Å": 1.67, "between_those_O_Å": 2.65, "nearest_O's_metals": "Ga at 1.93 Å (4 O), Zn at 2.10 Å (5 O), Zn at 2.25 Å (4 O)", "Bader_charge_e": 0.6}], "trapped_electrons": {"of_the_highest_filled_level": "Ga with 3 O has 20% (and gains 0.80 e), Zn with 3 O has 14% (and gains 0.33 e)", "closest_of_those_metals": "Ga–Zn at 2.59 Å, against 3.53 in the perfect film"}}, "end_over_the_start_eV": {"r²SCAN": -0.08, "HSE06": -0.17, "DD-PBE0": -0.14, "HISS": 0.01, "HSE06, relaxed": -0.17}, "barrier_eV": {"r²SCAN": 1.44, "HSE06": 1.55, "DD-PBE0": 1.61, "HISS": 1.87, "HSE06, relaxed": 1.56}, "barrier's_range_across_methods": {"eV": 0.43, "percent_of_their_mean": 27}, "zero-point_change_eV": -0.08, "rates": {"100 °C": {"prefactor_THz": 160.0, "log10_of_the_rate_per_second": {"r²SCAN": -5.2, "HSE06": -6.7, "DD-PBE0": -7.5, "HISS": -11.0, "HSE06, relaxed": -6.8}, "range_in_decades": 5.8, "H's_rate_over_D's": 3.5}, "250 °C": {"prefactor_THz": 56.0, "log10_of_the_rate_per_second": {"r²SCAN": -0.1, "HSE06": -1.2, "DD-PBE0": -1.8, "HISS": -4.2, "HSE06, relaxed": -1.3}, "range_in_decades": 4.1, "H's_rate_over_D's": 2.1}, "400 °C": {"prefactor_THz": 37.0, "log10_of_the_rate_per_second": {"r²SCAN": 2.8, "HSE06": 2.0, "DD-PBE0": 1.5, "HISS": -0.4, "HSE06, relaxed": 1.9}, "range_in_decades": 3.2, "H's_rate_over_D's": 1.8}}}]}], "note_on_the_runs": "A run of rough relaxations has up to four, with the time of all and the steps of the longest.", "run_times": ["rough r²SCAN relaxations of a search, in our DFT code, 9 runs (168 atoms): 280 to 569 s each on 8 vCPUs (AMD EPYC).", "rough r²SCAN bands, with their saddles and descents, in our DFT code, 27 runs (168 atoms): 303 to 2,286 s each on 8 vCPUs (AMD EPYC, Intel Xeon).", "r²SCAN saddle search and single point, in our DFT code, 3 runs (168 atoms): 226 to 272 s each on 8 vCPUs (AMD EPYC).", "single points in HSE06, DD-PBE0, HISS, with the search for lower states, in our DFT code, 6 runs (168 atoms): 37 to 296 s each on one H200.", "HSE06 saddle search and single point, in our DFT code, 3 runs (168 atoms): 28 to 31 s each on one H200.", "r²SCAN relaxation and single point, in our DFT code, 3 runs (168 atoms): 280 to 287 s each on 8 vCPUs (AMD EPYC).", "HSE06 relaxation and single point, in our DFT code, 3 runs (168 atoms): 23 to 27 s each on one H200.", "the whole cell's rough r²SCAN force constants, by finite differences, in our DFT code, 4 runs (168 atoms): 169 to 182 s each on one H200."]}